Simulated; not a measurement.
{"material": "R-3m RbTbS₂(0001) on P6₃/mmc MoS₂(0001)", "family": "junctions of semiconductors and insulators", "design": {"substrate": "MoS2", "film": "RbTbS2", "fit": 1}, "method": "One abrupt interface between two stoichiometric slabs in vacuum, at 0 K, with the film strained to the substrate. Indices are on the axes of each space group's standard setting. Each crystal was relaxed beforehand in r²SCAN+rVV10 in VASP. The learned potential PET-MAD ranked its faces and endings, and with D3 chose the arrangement, and but for magnetic metals and some other magnets set the film's thinning and inner displacements and each slab's far face, which DFT holds as they are. r²SCAN+rVV10 in our DFT code (PAW, 480 eV, dipole correction) relaxed up to 6 Å on each side of the interface, and the same atoms of each slab alone, for up to three pairs of endings. The values are those of the pair with the highest work of separation less the cost of its two cuts, which is the potential's less what the bare slabs gain in DFT. Band edges are those of the unstrained bulk crystals in HSE06, plus any spin–orbit shift from r²SCAN in VASP, lined up by the atoms' potentials in each slab's middle, and followed to the interface along any field there.", "check_against_measurements": {"summary": "The valence offsets were compared with published measurements on 103 pairs, whatever face was measured, and the conduction offsets on 40, many of them derived from measured gaps. They were 0.91 and 0.93 eV off (root mean square). Half of the valence offsets were within 0.38 eV, but 19 missed by over 1 eV, and the worst by 3.9 eV. Sorted afterwards, those with a face that is said to be made neutral by a partly filled plane, or with a warning of a field, did no better than predicting no change, and those with a gap of over 6 eV were about 1.2 eV off. The work and the dipole are unchecked. About a fifth of the library was added after this comparison: most of its magnets, ordered alloys and semimetals, every crystal of over 24 atoms, and those with Pr, Nd or a noble gas.", "properties": {"valence offset": {"bar": "missed, with a mean error in a change of 0.92 eV, against a bar of 0.35 and 1.76 for predicting no change", "least_change_taken_as_resolved": "0.95 eV"}, "conduction offset": {"bar": "missed, with a mean error in a change of 0.70 eV, against a bar of 0.35 and 1.42 for predicting no change", "least_change_taken_as_resolved": "0.95 eV"}}}, "known_limit": "Where our DFT code holds a lanthanide's 4f shell in the core, it uses pslibrary's PAW files with an added f projector. That projector was set by agreement with VASP, so a repeat in VASP isn't wholly independent.", "warnings": ["The 4f electrons of Tb are held in the core, as for a trivalent atom, by pslibrary's PAW files with an added f projector that was set by agreement with VASP.", "Nothing tests how far the two crystals would react in time, or whether this interface could be grown. Other faces, endings or oxygen contents can give very different values."], "caution": "Some of these results are doubtful; see the notes after them.", "substrate": {"formula": "MoS2", "space_group": "P6_3/mmc", "lattice_lengths_A": [3.175, 3.175, 12.402], "face": "(0001)", "cells_in_the_ending": 1, "outer_planes_before_relaxing": "S, Mo at 1.6 Å", "on_the_relaxed_bare_face": "each element's outermost atom lies at a depth of 0.0 Å for S and 1.6 Å for Mo", "hse06_gap_eV": 1.45, "r2scan_rvv10_gap_without_spin_orbit_coupling_eV": 1.01, "spin_orbit_coupling_included": true, "bare_ionisation_energy_eV": 5.73, "bare_electron_affinity_eV": 4.29}, "film": {"formula": "RbTbS2", "space_group": "R-3m", "lattice_lengths_A": [4.062, 4.062, 22.829], "face": "(0001)", "cells_in_the_ending": 2, "outer_planes_before_relaxing": "Rb, S₂ at 2.3 Å", "on_the_relaxed_bare_face": "each element's outermost atom lies at a depth of 0.0 Å for Rb, 1.9 Å for S and 3.4 Å for Tb", "note": "The lattice lengths are the unstrained crystal's, and the bare levels the strained film's.", "hse06_gap_eV": 3.13, "r2scan_rvv10_gap_without_spin_orbit_coupling_eV": 2.59, "spin_orbit_coupling_included": true, "bare_ionisation_energy_eV": 2.48, "bare_electron_affinity_eV": -0.64}, "fit": "4 cells of RbTbS₂(0001) on 7 of MoS₂(0001), with [2-1-10] along [5-4-10], in 61.1 Å² and 132 atoms; the film is strained by +3.4% and +3.4% in the plane and −2.3% along its normal", "values": {"valence_offset_eV": 0.87, "conduction_offset_eV": 2.55, "work_of_separation_J_per_m2": 0.26, "shortest_distance_across_A": 3.46, "interface_dipole_eV": -2.38, "alignment": "staggered (type II), with the lower conduction edge in MoS₂ and the higher valence edge in RbTbS₂"}, "standard_errors": {}, "definitions": {"valence_offset_eV": "The film's valence edge less the substrate's.", "conduction_offset_eV": "The film's conduction edge less the substrate's.", "work_of_separation_J_per_m2": "The energy to part the interface into two relaxed slabs, with the film still strained.", "shortest_distance_across_A": "The shortest distance between an atom of the substrate and one of the film.", "interface_dipole_eV": "How far joining raises the film's levels against the substrate's, from where a common vacuum level puts them."}, "search": ["the learned potential PET-MAD, with D3's dispersion, relaxed 32 placings, and has a work of separation of 0.48 J/m² for this one", "MoS₂ ends, before relaxing and in one cell of its face, in S, Mo at 1.6 Å", "RbTbS₂(0001) is made neutral by a partly filled outer plane, and ends, before relaxing and in 2 cells of its face, in Rb, S₂ at 2.3 Å", "the potential has no spin, and was given Y in place of Tb"], "other_endings": [], "bonding": "shortest distance across 3.46 Å (Rb–S, the film's atom first); contacts within 1.17 times their covalent radii and 0.7 Å of both atoms' shortest: Rb–S 6.5 per nm² at 3.46–3.52 Å", "structure": {"cell_A": [[-1.587, 8.248, 0.0], [-6.35, -5.499, 0.0], [0.0, 0.0, 60.48]], "symbols": "S Mo S S Mo S S Mo S S Mo S S Mo S S Mo S S Mo S S Mo S S Mo S S Mo S S Mo S S Mo S S Mo S S Mo S S Mo S S Mo S S Mo S S Mo S S Mo S S Mo S S Mo S S Mo S S Mo S S Mo S S Mo S S Mo S S Mo S S Mo S Rb S S Tb Tb S S Rb Rb S S Tb Tb S S Rb Rb S S Tb Tb S S Rb Rb S S Tb Tb S S Rb Rb S S Tb Tb S S Rb Rb S S Tb Tb S S Rb", "substrate_atoms": 84, "positions_from_the_learned_potential_A": [[-3.18, -1.83, 7.02], [-4.76, -0.92, 8.57], [-3.18, -1.83, 10.13], [-4.76, -0.92, 13.18], [-3.17, -1.83, 14.74], [-4.76, -0.92, 16.29], [-3.17, -1.83, 19.38], [-4.76, -0.92, 20.94], [-3.17, -1.83, 22.49], [-4.76, -0.91, 25.51], [-3.17, -1.82, 27.07], [-4.76, -0.9, 28.61], [-4.76, 0.92, 7.02], [-6.35, 1.83, 8.57], [-4.76, 0.92, 10.13], [-6.35, 1.83, 13.18], [-4.76, 0.92, 14.74], [-6.35, 1.83, 16.29], [-4.76, 0.92, 19.38], [-6.35, 1.83, 20.94], [-4.76, 0.92, 22.49], [-6.35, 1.84, 25.51], [-4.76, 0.93, 27.07], [-6.35, 1.84, 28.62], [-1.59, 0.92, 7.02], [-3.18, 1.83, 8.57], [-1.59, 0.92, 10.13], [-3.17, 1.83, 13.18], [-1.59, 0.92, 14.74], [-3.17, 1.83, 16.29], [-1.59, 0.92, 19.38], [-3.17, 1.83, 20.94], [-1.59, 0.92, 22.49], [-3.17, 1.84, 25.51], [-1.59, 0.92, 27.07], [-3.18, 1.84, 28.62], [-3.18, 3.67, 7.02], [-4.76, 4.58, 8.57], [-3.18, 3.67, 10.13], [-4.76, 4.58, 13.18], [-3.17, 3.67, 14.74], [-4.76, 4.58, 16.29], [-3.17, 3.67, 19.38], [-4.76, 4.58, 20.94], [-3.17, 3.67, 22.49], [-4.76, 4.59, 25.51], [-3.18, 3.67, 27.07], [-4.77, 4.59, 28.61], [-6.35, 3.67, 7.02], [-6.35, -3.67, 8.57], [-6.35, 3.67, 10.13], [-6.35, -3.67, 13.18], [-6.35, 3.67, 14.74], [-6.35, -3.67, 16.29], [-6.35, 3.67, 19.38], [-6.35, -3.67, 20.94], [-6.35, 3.67, 22.49], [-6.35, -3.66, 25.51], [-6.35, 3.66, 27.07], [-6.35, -3.67, 28.62], [-6.35, -1.83, 7.02], [-1.59, 4.58, 8.57], [-6.35, -1.83, 10.13], [-1.59, 4.58, 13.18], [-6.35, -1.83, 14.74], [-1.59, 4.58, 16.29], [-6.35, -1.83, 19.38], [-1.59, 4.58, 20.94], [-6.35, -1.83, 22.49], [-1.59, 4.59, 25.51], [-6.35, -1.83, 27.06], [-1.58, 4.59, 28.61], [-1.59, 6.42, 7.02], [-1.59, -0.92, 8.57], [-1.59, 6.42, 10.13], [-1.59, -0.92, 13.18], [-1.59, 6.42, 14.74], [-1.59, -0.92, 16.29], [-1.59, 6.42, 19.38], [-1.59, -0.92, 20.94], [-1.59, 6.42, 22.49], [-1.59, -0.91, 25.51], [-1.59, 6.43, 27.07], [-1.59, -0.91, 28.62], [-3.23, 4.78, 53.46], [-2.45, 7.03, 51.43], [-5.62, 4.32, 51.47], [-4.04, 2.44, 50.07], [-3.23, -1.64, 50.01], [-3.25, 4.73, 48.62], [-2.44, 0.65, 48.62], [-1.66, 2.92, 46.34], [-2.45, 7.05, 46.34], [-3.24, -1.66, 44.05], [-4.04, 2.46, 44.05], [-6.42, 2.01, 42.62], [-3.24, 4.76, 42.62], [-5.62, 4.3, 41.2], [-2.45, 7.05, 41.2], [-4.04, 2.46, 38.9], [-7.21, -0.28, 38.9], [-3.24, 4.77, 36.72], [-6.42, 1.98, 36.71], [-2.44, 7.06, 35.2], [-5.63, 4.27, 35.26], [-4.03, 2.48, 33.9], [-3.25, -1.69, 33.86], [-3.23, 4.74, 31.72], [-5.61, -2.09, 53.46], [-4.83, 0.16, 51.43], [-1.65, 2.94, 51.47], [-6.42, -4.44, 50.07], [-7.2, -0.26, 50.01], [-5.63, -2.14, 48.62], [-6.41, 2.02, 48.62], [-5.62, 4.3, 46.34], [-4.83, 0.17, 46.34], [-7.21, -0.28, 44.05], [-6.42, -4.41, 44.05], [-2.45, 0.63, 42.62], [-5.62, -2.12, 42.62], [-1.66, 2.92, 41.2], [-4.83, 0.17, 41.2], [-6.42, -4.41, 38.9], [-3.24, -1.66, 38.9], [-5.62, -2.1, 36.72], [-2.46, 0.61, 36.71], [-4.82, 0.19, 35.2], [-1.66, 2.9, 35.26], [-6.41, -4.39, 33.9], [-7.22, -0.32, 33.86], [-5.63, -2.15, 31.73]], "relaxed_positions_A": [[-3.18, -1.83, 7.02], [-4.76, -0.92, 8.57], [-3.18, -1.83, 10.13], [-4.76, -0.92, 13.18], [-3.17, -1.83, 14.74], [-4.76, -0.92, 16.29], [-3.17, -1.83, 19.38], [-4.76, -0.92, 20.94], [-3.17, -1.83, 22.49], [-4.76, -0.91, 25.56], [-3.17, -1.82, 27.11], [-4.76, -0.9, 28.66], [-4.76, 0.92, 7.02], [-6.35, 1.83, 8.57], [-4.76, 0.92, 10.13], [-6.35, 1.83, 13.18], [-4.76, 0.92, 14.74], [-6.35, 1.83, 16.29], [-4.76, 0.92, 19.38], [-6.35, 1.83, 20.94], [-4.76, 0.92, 22.49], [-6.35, 1.84, 25.56], [-4.76, 0.93, 27.12], [-6.35, 1.84, 28.68], [-1.59, 0.92, 7.02], [-3.18, 1.83, 8.57], [-1.59, 0.92, 10.13], [-3.17, 1.83, 13.18], [-1.59, 0.92, 14.74], [-3.17, 1.83, 16.29], [-1.59, 0.92, 19.38], [-3.17, 1.83, 20.94], [-1.59, 0.92, 22.49], [-3.18, 1.84, 25.56], [-1.59, 0.92, 27.12], [-3.18, 1.84, 28.68], [-3.18, 3.67, 7.02], [-4.76, 4.58, 8.57], [-3.18, 3.67, 10.13], [-4.76, 4.58, 13.18], [-3.17, 3.67, 14.74], [-4.76, 4.58, 16.29], [-3.17, 3.67, 19.38], [-4.76, 4.58, 20.94], [-3.17, 3.67, 22.49], [-4.76, 4.59, 25.57], [-3.18, 3.67, 27.12], [-4.77, 4.59, 28.66], [-6.35, 3.67, 7.02], [-6.35, -3.67, 8.57], [-6.35, 3.67, 10.13], [-6.35, -3.67, 13.18], [-6.35, 3.67, 14.74], [-6.35, -3.67, 16.29], [-6.35, 3.67, 19.38], [-6.35, -3.67, 20.94], [-6.35, 3.67, 22.49], [-6.35, -3.66, 25.56], [-6.36, 3.67, 27.12], [-6.35, -3.66, 28.67], [-6.35, -1.83, 7.02], [-1.59, 4.58, 8.57], [-6.35, -1.83, 10.13], [-1.59, 4.58, 13.18], [-6.35, -1.83, 14.74], [-1.59, 4.58, 16.29], [-6.35, -1.83, 19.38], [-1.59, 4.58, 20.94], [-6.35, -1.83, 22.49], [-1.59, 4.59, 25.57], [-6.35, -1.83, 27.12], [-1.58, 4.59, 28.67], [-1.59, 6.42, 7.02], [-1.59, -0.92, 8.57], [-1.59, 6.42, 10.13], [-1.59, -0.92, 13.18], [-1.59, 6.42, 14.74], [-1.59, -0.92, 16.29], [-1.59, 6.42, 19.38], [-1.59, -0.92, 20.94], [-1.59, 6.42, 22.49], [-1.59, -0.91, 25.56], [-1.59, 6.43, 27.12], [-1.59, -0.91, 28.68], [-3.23, 4.78, 53.51], [-2.45, 7.03, 51.48], [-5.61, 4.31, 51.52], [-4.04, 2.43, 50.12], [-3.23, -1.64, 50.06], [-3.25, 4.73, 48.67], [-2.44, 0.64, 48.67], [-1.66, 2.92, 46.39], [-2.45, 7.04, 46.39], [-3.24, -1.66, 44.1], [-4.04, 2.46, 44.1], [-6.42, 2.0, 42.67], [-3.24, 4.75, 42.67], [-5.62, 4.29, 41.25], [-2.45, 7.04, 41.25], [-4.04, 2.46, 38.95], [-7.21, -0.29, 38.95], [-3.24, 4.77, 36.68], [-6.42, 1.98, 36.67], [-2.44, 7.07, 35.2], [-5.63, 4.27, 35.26], [-4.03, 2.48, 33.87], [-3.25, -1.69, 33.82], [-3.24, 4.73, 31.76], [-5.61, -2.1, 53.51], [-4.83, 0.15, 51.48], [-1.65, 2.94, 51.52], [-6.42, -4.44, 50.12], [-7.2, -0.27, 50.06], [-5.63, -2.14, 48.67], [-6.41, 2.02, 48.67], [-5.62, 4.29, 46.39], [-4.83, 0.17, 46.39], [-7.21, -0.29, 44.1], [-6.42, -4.41, 44.1], [-2.45, 0.63, 42.67], [-5.62, -2.12, 42.67], [-1.66, 2.92, 41.25], [-4.83, 0.17, 41.25], [-6.42, -4.41, 38.95], [-3.24, -1.66, 38.95], [-5.62, -2.1, 36.68], [-2.46, 0.61, 36.67], [-4.82, 0.19, 35.2], [-1.66, 2.9, 35.26], [-6.41, -4.39, 33.87], [-7.22, -0.31, 33.83], [-5.65, -2.15, 31.76]], "largest_force_eV_per_A": 0.016}, "notes_on_the_results": {"warnings": ["In the slab of RbTbS₂, the elements' potentials have shifted from the bulk's by amounts that differ by 0.41 eV, and their mean places its edges.", "RbTbS₂'s bare levels, and so the dipole, are those of its partly filled plane, and may be far from a real surface's. So may the line-up, where the crystals hardly bond.", "The joined cell has next to no gap in r²SCAN, so the offsets depend on how the states there are filled."]}, "run_times": ["structure search with the learned potential PET-MAD and D3 (132 atoms): 179 s on 16 vCPUs (AMD EPYC).", "r²SCAN+rVV10 potentials and edges of a bulk crystal in our DFT code, 2 runs (4 to 6 atoms): 5 s each on 16 vCPUs (AMD EPYC, Intel Xeon).", "HSE06 band edges of a bulk crystal in our DFT code (6 atoms): 6 s on 16 vCPUs (AMD EPYC).", "HSE06 band edges of a bulk crystal in our DFT code (4 atoms): 20 s on 16 vCPUs (AMD EPYC).", "r²SCAN+rVV10 relaxation of a slab in our DFT code, 3 runs (48 to 132 atoms): 33 to 384 s each on 16 vCPUs (AMD EPYC, Intel Xeon).", "r²SCAN+rVV10 single point of a slab in our DFT code, 3 runs (48 to 132 atoms): 49 to 584 s each on 16 vCPUs (Intel Xeon)."]}